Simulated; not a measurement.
{"material": "amorphous Si₅₃La₄₇ oxide", "family": "silicate, aluminate and oxynitride glasses", "design": {"Al": 0, "Mg": 0, "Sr": 0, "La": 47, "Y": 0, "Sc": 0, "Ta": 0, "Ti": 0, "nitrogen": 0}, "nominal_atomic_percent": {"Si": 19.17, "La": 17.0, "O": 63.83}, "method": "One small cell of this glass, which a learned potential quenched from the melt. r²SCAN in the DFT code relaxed the atoms without spin, in a cell whose volume the potential had set, and HSE06 was run on the result. A gap lies between a cell's highest filled and lowest empty levels at Γ, so tail and defect states count. The formation energy is from the elements' crystals and O₂ and N₂ molecules, with no correction. The quench is many orders of magnitude faster than any real melt's, and the glass has no hydrogen or pores, so a deposited film may be denser or lighter. This composition may crystallise or unmix when it is really melted.", "check_against_measurements": "None of these values has been checked against measurements.", "atoms_in_the_cell": {"La": 14, "O": 51, "Si": 15}, "shows_crystalline_order": false, "formation_energy_ev_per_atom": -3.33, "r2scan_gap_ev": 4.425, "hse06_gap_ev": 5.548, "relaxation": {"converged": true, "steps": 9, "energy_change_ev": -0.149, "largest_force_left_ev_per_angstrom": 0.017}, "structure_from_the_learned_potential": {"cubic_cell_side_angstrom": 10.592, "positions_angstrom": {"La": [[3.372, 0.165, 1.512], [9.797, 6.806, 5.858], [5.44, 2.173, 8.009], [5.515, 4.964, 10.087], [5.697, 10.496, 5.217], [0.782, 8.2, 2.948], [7.087, 8.47, 1.606], [8.458, 10.144, 8.201], [8.508, 3.095, 5.874], [6.895, 1.49, 1.232], [9.318, 5.327, 1.063], [4.819, 9.019, 9.184], [2.196, 4.684, 3.423], [1.079, 8.096, 9.808]], "O": [[10.441, 7.246, 0.984], [10.395, 10.482, 3.94], [0.488, 9.964, 1.181], [6.033, 10.444, 7.693], [2.398, 10.102, 3.584], [1.345, 8.037, 5.792], [0.404, 3.909, 1.96], [9.771, 2.817, 4.084], [8.446, 1.981, 8.304], [2.475, 3.381, 6.286], [1.667, 4.585, 8.491], [2.791, 5.892, 6.403], [7.79, 10.394, 3.01], [8.187, 7.682, 7.575], [5.292, 1.465, 3.162], [0.532, 1.407, 10.232], [7.094, 4.058, 8.271], [4.22, 4.27, 8.12], [1.93, 1.608, 8.045], [7.856, 3.404, 0.129], [5.298, 2.454, 10.275], [10.163, 4.545, 6.762], [6.564, 3.851, 3.313], [5.691, 6.167, 4.446], [4.069, 8.023, 5.638], [3.546, 7.013, 3.2], [7.503, 6.148, 2.448], [2.754, 8.194, 1.056], [8.228, 10.589, 5.608], [8.091, 5.247, 4.944], [3.209, 5.436, 1.198], [2.676, 10.397, 9.813], [5.749, 6.883, 8.581], [5.397, 10.13, 0.792], [2.902, 8.014, 8.048], [5.554, 8.694, 3.611], [7.768, 6.179, 10.023], [3.906, 1.093, 6.359], [4.046, 3.619, 4.108], [5.167, 7.159, 0.881], [1.372, 1.097, 5.574], [1.384, 1.817, 3.021], [0.52, 6.137, 3.876], [0.027, 6.567, 8.358], [9.614, 1.657, 1.739], [7.205, 8.674, 9.719], [9.059, 8.383, 4.145], [0.336, 10.024, 8.575], [8.685, 0.096, 0.027], [6.154, 2.403, 5.454], [9.749, 4.184, 9.3]], "Si": [[6.988, 5.402, 3.787], [2.843, 4.566, 7.362], [3.691, 6.93, 1.503], [1.391, 0.557, 9.122], [10.117, 0.543, 0.63], [1.282, 0.547, 4.081], [5.429, 2.858, 4.03], [2.47, 1.77, 6.533], [8.828, 9.998, 4.202], [2.695, 7.552, 6.503], [7.318, 7.245, 8.879], [10.516, 2.584, 2.707], [0.115, 4.968, 8.22], [4.749, 7.466, 4.253], [8.296, 3.382, 9.151]]}}, "structure_relaxed_by_dft": {"cubic_cell_side_angstrom": 10.592, "positions_angstrom": {"La": [[3.345, 0.149, 1.501], [9.771, 6.766, 5.871], [5.468, 2.241, 7.974], [5.541, 4.985, 10.108], [5.729, 10.521, 5.17], [0.773, 8.188, 2.985], [7.078, 8.429, 1.598], [8.437, 10.158, 8.19], [8.566, 3.042, 5.844], [6.91, 1.488, 1.204], [9.353, 5.321, 1.135], [4.801, 9.072, 9.108], [2.177, 4.696, 3.443], [1.074, 8.088, 9.811]], "O": [[10.436, 7.237, 0.986], [10.392, 10.497, 3.919], [0.5, 9.951, 1.161], [6.069, 10.482, 7.643], [2.405, 10.095, 3.618], [1.335, 7.995, 5.765], [0.488, 3.875, 1.885], [9.802, 2.872, 4.003], [8.4, 2.018, 8.312], [2.528, 3.356, 6.293], [1.664, 4.521, 8.495], [2.744, 5.865, 6.421], [7.771, 10.379, 3.045], [8.215, 7.692, 7.643], [5.297, 1.469, 3.122], [0.538, 1.42, 10.221], [7.1, 4.127, 8.319], [4.219, 4.292, 8.153], [1.937, 1.594, 8.033], [7.863, 3.429, 0.158], [5.379, 2.422, 10.238], [10.177, 4.5, 6.758], [6.542, 3.866, 3.238], [5.638, 6.137, 4.4], [4.058, 7.986, 5.653], [3.479, 7.033, 3.23], [7.567, 6.184, 2.532], [2.79, 8.224, 1.043], [8.27, 0.049, 5.614], [8.013, 5.189, 5.01], [3.117, 5.477, 1.222], [2.678, 10.412, 9.797], [5.75, 6.908, 8.619], [5.391, 10.129, 0.798], [2.887, 8.004, 8.041], [5.543, 8.675, 3.628], [7.759, 6.285, 10.13], [3.896, 1.053, 6.337], [4.045, 3.601, 4.059], [5.176, 7.094, 0.979], [1.329, 1.131, 5.57], [1.412, 1.788, 3.004], [0.426, 6.121, 3.816], [0.061, 6.534, 8.335], [9.634, 1.626, 1.735], [7.152, 8.746, 9.712], [9.075, 8.398, 4.192], [0.331, 10.022, 8.58], [8.707, 0.096, 0.007], [6.191, 2.405, 5.395], [9.742, 4.196, 9.312]], "Si": [[6.969, 5.391, 3.802], [2.845, 4.548, 7.377], [3.669, 6.942, 1.535], [1.38, 0.553, 9.119], [10.141, 0.533, 0.612], [1.28, 0.541, 4.085], [5.432, 2.862, 3.99], [2.472, 1.748, 6.521], [8.835, 10.003, 4.217], [2.672, 7.525, 6.509], [7.311, 7.288, 8.929], [10.571, 2.572, 2.649], [0.121, 4.934, 8.222], [4.713, 7.452, 4.256], [8.284, 3.412, 9.176]]}}, "run_times": ["a learned potential's quench at 7 K/ps in LAMMPS, 4 melts to a run, 4 runs (398 to 401 atoms): 2,979 to 4,311 s each on 4 vCPUs (AMD EPYC).", "a learned potential's quench of 6 small cells in LAMMPS (80 atoms): 288 s on 4 vCPUs (AMD EPYC).", "r²SCAN relaxation, 6 runs (80 to 83 atoms): 33 to 93 s each on 16 vCPUs (AMD EPYC, Intel Xeon).", "r²SCAN single point, 6 runs (80 to 83 atoms): 6 to 13 s each on 16 vCPUs (AMD EPYC, Intel Xeon).", "HSE06 single point, 6 runs (80 to 83 atoms): 16 to 27 s each on 16 vCPUs (AMD EPYC, Intel Xeon)."]}